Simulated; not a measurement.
{"formula": "K5AuO2Br2", "space_group": "Pbam", "property": "orbital make-up of the electronic states", "method": {"name": "r²SCAN+rVV10, with Löwdin's projections of the states", "program": "our DFT code", "known_error": "In our tests on 61 crystals, our DFT code and VASP agreed within 0.05 eV on a centre and 1 point on a share nine times in ten, but another choice of orbitals often changes a share by 10 to 60% of itself, and typically moves a centre by 0.1 eV, or by 0.3 for an early metal's d and 0.7 for a metal's p."}, "notes": ["Our DFT code projects the states on free atoms' orbitals, made orthogonal by Löwdin's method, and our own script averages over energy, so counts and shares are approximate.", "A shell's centre is the mean energy of the middle 80% of its filled states, over all its element's atoms, and its marks are the means around their 10% and 90% points. Its count includes its share of the bonds, so a formally empty shell has one too.", "What a shell has below the lowest energy that is counted, as in the 2s bands of N, O and F, is left out, so its count can be short.", "Energies are from the valence-band top, and states are counted down to −12 eV, or −17 for K 3p. A shell may have gaps between its marks, so its centre is a mean and needn't be a level. Weight in a distant band can pull a mark far out, and the centre too.", "The shares of the highest filled and the lowest empty state are means over any states that are degenerate with them. Those within 0.3 eV can differ, since a flatter band nearby can outweigh that state.", "These states are calculated without spin–orbit coupling, which would split Au 5d and Br 4p.", "The remaining notes are on the crystal's structure and ground state.", "In our tests on compounds of Rh, Ir, Pd, Pt or Au with oxygen or a halogen, the gap in r²SCAN+rVV10 was typically 30 to 50% narrower than HSE06's, which may itself be too wide."], "caution": "Some of these results are doubtful; see the notes after them.", "values": {"filled_shells": {"K 3p": {"electrons_per_atom": 5.9, "centre_eV": -13.73, "lower_mark_eV": -14.0, "upper_mark_eV": -13.4}, "Au 5d": {"electrons_per_atom": 9.4, "centre_eV": -3.24, "lower_mark_eV": -4.4, "upper_mark_eV": -1.1}, "O 2p": {"electrons_per_atom": 5.2, "centre_eV": -1.64, "lower_mark_eV": -4.4, "upper_mark_eV": -0.1}, "Br 4p": {"electrons_per_atom": 5.7, "centre_eV": -3.49, "lower_mark_eV": -3.8, "upper_mark_eV": -3.0}}, "shares_within_0.3_eV_of_the_valence_band_top_percent": {"O 2p": 70, "Au 5d": 25, "the rest": 5}, "shares_within_0.3_eV_of_the_conduction_band_bottom_percent": {"Au 5d": 7, "O 2p": 6, "Br 4p": 1, "the rest": 86}, "shares_of_the_highest_filled_state_percent": {"O 2p": 75, "Au 5d": 21, "the rest": 4}, "shares_of_the_lowest_empty_state_percent": {"Au 5d": 10, "O 2p": 6, "the rest": 84}}, "structure": {"cell": {"a": 7.007, "b": 13.632, "c": 5.312}, "sites": [["K", "2a", 0, 0, 0], ["K", "4g", 0.1063, 0.2653, 0], ["K", "4h", 0.1784, 0.604, 0.5], ["Au", "2c", 0, 0.5, 0], ["O", "4g", 0.1863, 0.6123, 0], ["Br", "4h", 0.146, 0.8528, 0.5]], "relaxed_in": "r²SCAN+rVV10", "starting_structure": "a guess, made by putting other elements into another crystal's structure, and relaxing or resizing it with learned potentials"}, "ground_state": {"method": "r²SCAN+rVV10", "program": "our DFT code", "energy_above_hull_meV_per_atom": 0, "magnetic_order": "none"}, "notes_on_the_results": {"notes": ["The highest energy at which K 3p holds most of the states is −13.22 eV, and the next band begins 8.30 eV above that.", "The rest of the states lies in shells that aren't named, such as most elements' outer s, or in no orbital, as between the atoms. At the conduction-band bottom it is so large that the named shells are a poor description. Most metals' empty p shells aren't projected on, so their neighbours' counts and shares take in part of that weight."]}, "run_times": {"this_property": ["Our DFT code, r²SCAN+rVV10 single point with density of states (20 atoms, 60 k-points, 352-point k-mesh for the density of states): 30 s on 16 vCPUs (AMD EPYC)."]}}